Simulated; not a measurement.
{"formula": "CaBi7Ti6O24", "space_group": "P1", "property": "band gap", "method": {"name": "HSE06, without phonons or spin–orbit coupling, but for the values that name the coupling", "program": "dft", "known_error": "We have no test on such magnets, and in our tests on 44 magnetic insulators of 3d metals HSE06 missed the measured gap by 0.7 eV on average."}, "notes": ["The least direct gap is taken within one spin.", "That is with the moments along c, and is only an estimate, since a magnet's band edges may be other states in the two methods.", "Coordinates of k are in the reciprocal axes of the conventional cell.", "The remaining notes are on the crystal's structure and ground state.", "r²SCAN can choose the wrong magnetic order, or give one to a crystal that really has none."], "caution": "The crystal's structure or ground state is in some doubt; see the notes after the results.", "values": {"band_gap_eV": 0.85, "gap_type": "between opposite spins", "valence_top_at": "zone-boundary point k = (0.5, 0.5, −0.5)", "conduction_bottom_at": "zone-boundary point k = (0.5, 0, 0.5)", "least_direct_gap_eV": 1.47, "least_direct_gap_at": "zone-boundary point k = (0, 0, 0.5)", "band_gap_with_spin_orbit_eV": 0.85, "sizes_of_the_largest_moments_within_atomic_spheres_μB": {"O": 0.2, "Bi": 0.11}}, "structure": {"cell": {"a": 5.364, "b": 5.423, "c": 16.91, "alpha": 99.22, "beta": 90.02, "gamma": 89.84}, "sites": [["Ca", "1a", -0.0047, -0.0007, -0.0008], ["Bi", "1a", 0.0006, 0.1613, 0.2616], ["Bi", "1a", 0.0298, 0.3049, 0.5589], ["Bi", "1a", 0.4972, 0.8056, 0.5588], ["Bi", "1a", 0.5259, 0.5089, 0.9928], ["Bi", "1a", 0.5232, 0.6638, 0.2613], ["Bi", "1a", 0.5367, 0.3996, 0.7137], ["Bi", "1a", 0.9917, 0.8965, 0.7126], ["Ti", "1a", 0.0186, 0.6785, 0.3873], ["Ti", "1a", 0.021, 0.3992, 0.8744], ["Ti", "1a", 0.0219, 0.535, 0.1185], ["Ti", "1a", 0.4959, 0.9074, 0.875], ["Ti", "1a", 0.4968, 0.0351, 0.1177], ["Ti", "1a", 0.5078, 0.1796, 0.3876], ["O", "1a", 0.0536, 0.7311, 0.4901], ["O", "1a", 0.1128, 0.4319, 0.0045], ["O", "1a", 0.2028, 0.0837, 0.8726], ["O", "1a", 0.2042, 0.2142, 0.1338], ["O", "1a", 0.2531, 0.9118, 0.3503], ["O", "1a", 0.2549, 0.0791, 0.6317], ["O", "1a", 0.2707, 0.5799, 0.6317], ["O", "1a", 0.2752, 0.4123, 0.3501], ["O", "1a", 0.3049, 0.7234, 0.1384], ["O", "1a", 0.3165, 0.5821, 0.8736], ["O", "1a", 0.4244, 0.9135, 0.0042], ["O", "1a", 0.4712, 0.2297, 0.4905], ["O", "1a", 0.5832, 0.8394, 0.7706], ["O", "1a", 0.5849, 0.0545, 0.2311], ["O", "1a", 0.7381, 0.8813, 0.3658], ["O", "1a", 0.7152, 0.1869, 0.9111], ["O", "1a", 0.7121, 0.2815, 0.0914], ["O", "1a", 0.7558, 0.0777, 0.6319], ["O", "1a", 0.77, 0.5782, 0.6321], ["O", "1a", 0.7941, 0.675, 0.9124], ["O", "1a", 0.7897, 0.3803, 0.3672], ["O", "1a", 0.7963, 0.7727, 0.0937], ["O", "1a", 0.9401, 0.5485, 0.2323], ["O", "1a", 0.9425, 0.343, 0.7694]], "relaxed_in": "r²SCAN", "starting_structure": "a guess, made by putting other elements into another crystal's structure, and relaxing or resizing it with learned potentials"}, "ground_state": {"method": "r²SCAN", "program": "dft", "energy_above_hull_meV_per_atom": 15, "band_gap_eV": 0.25, "band_gap_with_spin_orbit_eV": 0.25, "magnetic_order": "ferromagnetic", "kind_of_order_is_decided_in_this_method": false}, "notes_on_the_results": {"notes": ["The valence top is in the majority spin, and the conduction bottom in the other.", "Spin–orbit coupling doesn't change the gap in r²SCAN on this structure, and so is taken not to change HSE06's.", "The coupling changes the ground state's gap by at most a third, and on average narrows its direct gaps by under a third of the least one, so the bands are taken not to be inverted by it.", "The remaining notes are on the crystal's structure and ground state.", "The magnetic order is undecided, since the lowest states are too close to rank with confidence.", "The gap depends on the order: in r²SCAN and on the same k-points, another state, with opposed spins and no net moment, has a gap that is 0.18 eV wider.", "The ground state's band edges weren't searched for again with spin–orbit coupling, so its gap with that may be too wide."]}, "run_times": {"this_property": ["HSE06 single point with band energies, 2 runs (38 atoms, 16 k-points, bands at 7 k-points, spin-polarised): 1.9 to 2.1 min each on 32 vCPUs (AMD EPYC).", "PBEsol+U single point (38 atoms, 9 k-points, spin-polarised): 30 s on 4 vCPUs (AMD EPYC).", "HSE06 single point (38 atoms, 16 k-points, spin-polarised): 3.0 min on 16 vCPUs (AMD EPYC).", "Together these used 3.0 vCPU-hours."]}}